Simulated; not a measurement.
{"film": "amorphous Ga₂O₃", "defect": "one F in place of an O", "method": "Plane-wave PAW DFT in our DFT code, at the one k-point (¼, ¼, ¼) and at the film's own fixed lattice. r²SCAN found the structures, with the middle of a smooth cutoff at 330 eV in the searches and then at 540 eV. HSE06, DD-PBE0 and HISS are single points at those structures, at 510 eV. DD-PBE0 has 1/ε∞ = 0.307 of exact exchange, by the film's calculated ε∞, and HISS is a double range-separated hybrid. An even number of electrons was relaxed without spin, and then tested for a lower magnetic state in r²SCAN, but not in the hybrids. \"HSE06, relaxed\" is no single point, but has each structure converged again in HSE06. At each charge DFT relaxed starting structures about the site. Where a first round of those gave a form of the wanted sort, with an even number of electrons, a learned potential proposed more. The lowest form of that sort was taken, which needn't be the lowest in the cell. Where hops were searched, it then settled, step by step, into any lower minimum that it reaches with its charge kept, either over less than 0.2 eV or, if that minimum is no hop away, by a way no higher than its lowest hop. The film wasn't annealed about it. At +1 it's the ion F⁻ at the chosen O's site, or within 2.5 Å of it. At −1, r²SCAN searched for a form that traps two further electrons on metals, of which one lies within 4.2 Å of that site or of the ion. Where there is none, or the level (+1/−1) lies over the conduction edge, it's a shallow donor as far as this search shows, and any such trap is at most metastable. Its starts had the ion at or beside its site, so that form and level are for an ion that has had no time to diffuse away. Parting into a neutral vacancy and a distant ion is often lower, and is estimated apart, where both were calculated. That adds the vacancy's formation energy to that of the added ion that is its cell's lowest in r²SCAN, with no interaction or barrier. Charge 0 wasn't searched, since all three traps of one electron that we tested gave it to the band in a larger cell. A hop moves the defect by over 1.5 Å, or changes which anions are bonded to each other. It keeps its charge all the way, and in r²SCAN has a barrier back of at least 0.15 eV. Ways on which the charge leaves for a band weren't aimed at, and don't count. A move of under 2.5 Å counts only if the ion both loses a metal and gains one. Changing places with an O was hardly searched. A hop may only cross the void that it's in, and leaving that can take several times as much, so the lowest doesn't show how mobile it is. Its hops were aimed at places between the film's atoms. Most leave its own site vacant, though an O may move in. Those by way of a second vacancy, which may be far lower, weren't searched. A hop's barrier is r²SCAN's highest saddle over the start, with no zero-point energy or correction for images. Where it has several, those within 0.1 eV of that one were tested too, and some lower ones, as where its prefactor is large. Its rate adds the waiting time over any of them that lengthens the wait by a quarter or more in some method. An untested one may still be the slowest. A rate is along that one way, and counts no time in any minimum but the start. A hop's end may fall further. A single hop may be undone, so these aren't the activation energies of diffusion. Rates are from harmonic transition-state theory with quantum modes and no thermal expansion, times Skodje and Truhlar's tunnelling factor for a parabolic barrier. A prefactor is one saddle's rate divided by exp(−barrier/kT), so it includes the zero-point energy, which the barrier leaves out. Every method's rate has r²SCAN's prefactor, in which any other mode within 15 cm⁻¹ of zero counts as 15. A hop is a site's lowest of its sort in r²SCAN, even where the defect would sooner ionise. A site has no value where none of that sort was converged, and may have none where its search suggests a lower one, so those that have one needn't be typical. Nor has it one in a method in which the hop is shallow, with a filled level at its start or a counted saddle over the conduction edge or within 0.3 eV of it. Of a site's hops that end with the same sort of bonds among anions, only the lowest counts, and none does where a lower way was left unjoined. Two sites that lead to one form and hop count once. Each quantity is over the sites that have it in all the methods shown, if there are at least four, and a method that lacks over a fifth of its sites isn't shown. Any groups are by the metals about the defect's anion at the start.", "film's_making": "The film is modelled by 8 cubic, periodic and stoichiometric cells of 180 atoms, with no surface and no hydrogen of their own. A learned potential cooled each from a melt, at 10 K/ps from 1,900 to 700 K, at no pressure. r²SCAN relaxed the cells to zero pressure, though a cube keeps a shear stress of about 1 GPa, and aged them: it put a vacancy (neutral, and +2) or a proton at each O, or a hydride beside each metal atom, relaxed, undid that and relaxed again, and kept any form that was over 0.04 eV lower with no O–O or metal–metal bond. A wider search can still find lower ones. A sputtered or ALD film isn't made so, and its structure may differ.", "known_errors": {"hops": "At 14 sites of seven such defects in two compositions, r²SCAN's search was repeated with about twice the starts and paths. Two, of F and Cl in an O's place, found lower starts and hadn't ended. Of the others' 14 lowest barriers, eight stayed within 0.05 eV, and six fell, by 3 to 23%, so a lower hop is often missed. Converged again in cells four times as large, in r²SCAN at the lower cutoff, 13 barriers moved by 0.06 eV (root mean square; 4% of their mean), and one of them by about 20%. Another, which moves 26 atoms, didn't converge there. At the same structures, 94 r²SCAN barriers, none of them O₂'s, differed in VASP by 0.05 eV (root mean square; 4% of their mean), and the oxide ion's by 9%. Against the RPA at the same structures, 131 barriers of F, Cl, N₂ and the oxide ion differed by 8% in r²SCAN, 4% in HSE06, 5% in DD-PBE0 and 14% in HISS (root mean squares, over their mean of 1.3 eV). These defects' prefactors weren't tested, and nor was the harmonic approximation."}, "lab_check": {"hops": "We know of no measured barrier or rate that is surely this defect's, so these values are unchecked."}, "density_g/cm³": 5.26, "sites": "16 in 8 cells, each an O that was chosen at random, apart from its cell's others", "sites_at_which_a_hop_was_found,_by_charge": {"+1": 16}, "the barrier of the lowest hop found at charge +1 (F moves to another place), in eV": {"sites": 13, "mean": {"r²SCAN": 1.29, "HSE06": 1.32, "DD-PBE0": 1.35, "HISS": 1.41, "HSE06, relaxed": 1.32}, "standard_deviation": {"r²SCAN": 0.64, "HSE06": 0.64, "DD-PBE0": 0.63, "HISS": 0.65, "HSE06, relaxed": 0.63}, "least": {"r²SCAN": 0.38, "HSE06": 0.36, "DD-PBE0": 0.35, "HISS": 0.31, "HSE06, relaxed": 0.37}, "most": {"r²SCAN": 2.45, "HSE06": 2.45, "DD-PBE0": 2.46, "HISS": 2.5, "HSE06, relaxed": 2.44}, "HSE06's_mean_by_the_metals": {"Ga2": "1.55 at 9 sites", "Ga3": "0.81 at 4 sites"}}, "log10 of the rate per second of the lowest hop found at charge +1 (F moves to another place), at 100 °C": {"sites": 12, "mean": {"r²SCAN": -4.7, "HSE06": -4.9, "DD-PBE0": -5.3, "HISS": -6.0, "HSE06, relaxed": -4.9}, "standard_deviation": {"r²SCAN": 8.9, "HSE06": 8.7, "DD-PBE0": 8.7, "HISS": 8.8, "HSE06, relaxed": 8.7}}, "log10 of the rate per second of the lowest hop found at charge +1 (F moves to another place), at 250 °C": {"sites": 12, "mean": {"r²SCAN": 0.3, "HSE06": 0.1, "DD-PBE0": -0.1, "HISS": -0.6, "HSE06, relaxed": 0.1}, "standard_deviation": {"r²SCAN": 6.2, "HSE06": 6.1, "DD-PBE0": 6.1, "HISS": 6.2, "HSE06, relaxed": 6.1}}, "log10 of the rate per second of the lowest hop found at charge +1 (F moves to another place), at 400 °C": {"sites": 12, "mean": {"r²SCAN": 3.0, "HSE06": 2.9, "DD-PBE0": 2.7, "HISS": 2.3, "HSE06, relaxed": 2.9}, "standard_deviation": {"r²SCAN": 4.8, "HSE06": 4.7, "DD-PBE0": 4.7, "HISS": 4.7, "HSE06, relaxed": 4.7}}}